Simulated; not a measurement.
{"formula": "Nb3Mo2Rh", "space_group": "Cmmm", "property": "plasma frequency and Fermi velocity", "method": {"name": "r²SCAN", "program": "The DFT code and BoltzTraP2 26.3.1", "known_error": "In our tests on 28 metals, its plasma frequencies missed the measured ones by 13% in the median and were mostly too high, most of all in the magnets Fe and FeSn, at 1.7 and 2.6 times the measured."}, "notes": ["The sums over the Fermi surface are at 300 K, without spin–orbit coupling. The plasma frequency is Drude's, unscreened. All electrons are taken to have one mean free path λ, which isn't calculated. Correlations that make electrons heavier are left out."], "caution": "Some of these results are doubtful; see the notes after them.", "structure": {"cell": {"a": 4.535, "b": 13.615, "c": 6.386}, "sites": [["Nb", "4k", 0, 0, 0.2472], ["Nb", "8n", 0, 0.3349, 0.2445], ["Mo", "2b", 0.5, 0, 0], ["Mo", "2c", 0.5, 0, 0.5], ["Mo", "4i", 0, 0.1674, 0], ["Rh", "4j", 0, 0.1676, 0.5]], "relaxed_in": "r²SCAN", "starting_structure": "a guess, made by putting other elements into another crystal's structure, and relaxing or resizing it with learned potentials"}, "values": {"plasma_frequency_eV": 3.37, "rms_fermi_velocity_1e5_m_per_s": 3.69, "resistivity_times_mean_free_path_1e-16_ohm_m2": 18.2, "lowest_plasma_frequency_eV": 3.1, "highest_plasma_frequency_eV": 3.6, "resistivity_times_mean_free_path_along_best_axis_1e-16_ohm_m2": 16.7, "resistivity_times_mean_free_path_along_worst_axis_1e-16_ohm_m2": 20.7}, "ground_state": {"method": "r²SCAN", "program": "dft", "energy_above_hull_meV_per_atom": 12, "magnetic_order": "none"}, "notes_on_the_results": {"notes": ["The plasma frequency is 3.60 eV along a, 3.39 along b and 3.10 along c, with a root mean square of 3.37. On their own k-mesh, these sums have 0.52 states per eV and atom at the Fermi level.", "The resistivity times λ is 16.7 × 10⁻¹⁶ Ω m² along a, 17.6 along b and 20.7 along c, with a harmonic mean of 18.2.", "A check of the slopes at some points suggests that the interpolation makes the plasma frequency about 4% too low."]}, "run_times": {"this_property": ["r²SCAN single point with band energies, 24 runs (12 atoms, 216 k-points): from 10 s (bands at 80 k-points) to 35 s (bands at 925 k-points) on 16 vCPUs (AMD EPYC), summing to 11 min.", "BoltzTraP2, band interpolation and Boltzmann transport, 4 runs (12 atoms, 10 bands): from 5 s (80 irreducible k-points) to 14 s (1,222 irreducible k-points) on 4 vCPUs (AMD EPYC), summing to 34 s.", "BoltzTraP2, band interpolation and Boltzmann transport, 2 runs (12 atoms, 10 bands): 36 s (3,381 irreducible k-points) and 4.4 min (9,255 irreducible k-points) on 32 vCPUs (Intel Xeon).", "Together these used 5.6 vCPU-hours."]}}